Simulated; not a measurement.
{"series": "Local modes of C_O–Zr_Hf in monoclinic HfO₂, by charge", "what_changes": "the charge", "about": "These values are gathered from the members' own records, and the series may have further members that aren't given here. A pair of members is compared in the methods that have both. The methods disagree on it if two put it in opposite orders, each by more than any stated margin, and it's otherwise too close to tell if one is within that margin. Signs are counted likewise. A percentage is null where the mean size is within the margin. Agreement between methods doesn't show that they're right.", "quantities": [{"quantity": "the harmonic wavenumber of the highest local vibrational mode of the defect's light atoms and their neighbours, in cm⁻¹", "methods_and_checks": ["Plane-wave PAW DFT in VASP, by finite displacements, in cells of 64 to 224 sites. Each method relaxes the defect itself, on one fixed lattice. A mode counts as local only outside the host's phonon bands, so a defect with none may still vibrate faster than one whose mode lies in a gap between them. Another method's value is for the mode that is highest in r²SCAN, though it may not be that method's own highest. It's r²SCAN's value times their ratio, which may be from a smaller cell or fewer k-points. A small v is a vacancy. For modes of heavier atoms, r²SCAN passed a check against 45 measured lines in semiconductors, with none in an oxide. It found no mode for one. Its harmonic values of the rest were 2.0% off on average and 9% at worst, and its changes between defects in one host were 8% off, with the right sign in 269 of the 270 that were over 3%. HSE06 was about 2% off, and PBEsol and RPBE 3 to 4% too low."], "members": [{"member": "+3", "note": "In r²SCAN it lies 26% above the host's phonon bands. The light atom with the largest share is C (60%), which is nearest to O at 1.39 Å and O at 1.41 Å.", "r²SCAN": 1032.0, "HSE06": 1083.0, "PBEsol": 1028.0, "RPBE": 1014.0}, {"member": "+4", "note": "In r²SCAN it lies 59% above the host's phonon bands. The light atom with the largest share is C (61%), which is nearest to O at 1.30 Å and O at 1.32 Å.", "r²SCAN": 1302.0, "HSE06": 1361.0, "PBEsol": 1280.0, "RPBE": 1274.0}], "agreement": {"margin": 10.0, "all methods": {"on_each_member's_sign": {"agree": 2, "disagree": 0}, "on_each_pair's_order": {"agree": 1, "disagree": 0}}, "HSE06 against r²SCAN": {"on_each_member's_sign": {"agree": 2, "disagree": 0}, "on_each_pair's_order": {"agree": 1, "disagree": 0}, "mean_difference": 55.0, "mean_absolute_difference_as_percent_of_the_mean_size": 4.7, "mean_absolute_difference_in_changes_between_members_as_percent_of_their_mean_size": 3.0}, "PBEsol against r²SCAN": {"on_each_member's_sign": {"agree": 2, "disagree": 0}, "on_each_pair's_order": {"agree": 1, "disagree": 0}, "mean_difference": -13.0, "mean_absolute_difference_as_percent_of_the_mean_size": 1.1, "mean_absolute_difference_in_changes_between_members_as_percent_of_their_mean_size": 6.7}, "RPBE against r²SCAN": {"on_each_member's_sign": {"agree": 2, "disagree": 0}, "on_each_pair's_order": {"agree": 1, "disagree": 0}, "mean_difference": -23.0, "mean_absolute_difference_as_percent_of_the_mean_size": 2.0, "mean_absolute_difference_in_changes_between_members_as_percent_of_their_mean_size": 3.7}}}]}